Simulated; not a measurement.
{"material": "Pmn2₁ Ag₃PS₄(010) on P-3m1 Ag₂BaS₂(0001)", "family": "junctions of semiconductors and insulators", "design": {"substrate": "Ag2BaS2", "film": "Ag3PS4", "fit": 1}, "method": "One abrupt interface between two stoichiometric slabs in vacuum, at 0 K, with the film strained to the substrate. Indices are on the axes of each space group's standard setting. Each crystal was relaxed beforehand in r²SCAN+rVV10 in VASP. The learned potential PET-MAD ranked its faces and endings, and with D3 chose the arrangement, and but for magnetic metals and some other magnets set the film's thinning and inner displacements and each slab's far face, which DFT holds as they are. r²SCAN+rVV10 in our DFT code (PAW, 480 eV, dipole correction) relaxed up to 6 Å on each side of the interface, and the same atoms of each slab alone, for up to three pairs of endings. The values are those of the pair with the highest work of separation less the cost of its two cuts, which is the potential's less what the bare slabs gain in DFT. Band edges are those of the unstrained bulk crystals in HSE06, plus any spin–orbit shift from r²SCAN in VASP, lined up by the atoms' potentials in each slab's middle, and followed to the interface along any field there.", "check_against_measurements": {"summary": "The valence offsets were compared with published measurements on 103 pairs, whatever face was measured, and the conduction offsets on 40, many of them derived from measured gaps. They were 0.91 and 0.93 eV off (root mean square). Half of the valence offsets were within 0.38 eV, but 19 missed by over 1 eV, and the worst by 3.9 eV. Sorted afterwards, those with a face that is said to be made neutral by a partly filled plane, or with a warning of a field, did no better than predicting no change, and those with a gap of over 6 eV were about 1.2 eV off. The work and the dipole are unchecked. About a fifth of the library was added after this comparison: most of its magnets, ordered alloys and semimetals, every crystal of over 24 atoms, and those with Pr, Nd or a noble gas.", "properties": {"valence offset": {"bar": "missed, with a mean error in a change of 0.92 eV, against a bar of 0.35 and 1.76 for predicting no change", "least_change_taken_as_resolved": "0.95 eV"}, "conduction offset": {"bar": "missed, with a mean error in a change of 0.70 eV, against a bar of 0.35 and 1.42 for predicting no change", "least_change_taken_as_resolved": "0.95 eV"}}}, "warnings": ["Nothing tests how far the two crystals would react in time, or whether this interface could be grown. Other faces, endings or oxygen contents can give very different values."], "caution": "Some of these results are doubtful; see the notes after them.", "substrate": {"formula": "Ag2BaS2", "space_group": "P-3m1", "lattice_lengths_A": [4.353, 4.353, 7.203], "face": "(0001)", "cells_in_the_ending": 1, "outer_planes_before_relaxing": "Ag, S at 0.9 Å, Ba at 2.7 Å", "on_the_relaxed_bare_face": "each element's outermost atom lies at a depth of 0.0 Å for Ag, 0.5 Å for S and 2.4 Å for Ba", "hse06_gap_eV": 1.99, "r2scan_rvv10_gap_without_spin_orbit_coupling_eV": 1.36, "spin_orbit_coupling_included": true, "bare_ionisation_energy_eV": 5.6, "bare_electron_affinity_eV": 3.61}, "film": {"formula": "Ag3PS4", "space_group": "Pmn2_1", "lattice_lengths_A": [7.557, 6.855, 6.489], "face": "(010)", "cells_in_the_ending": 1, "outer_planes_before_relaxing": "S₂, Ag₂ at 0.3 Å, PS at 1.0 Å, Ag at 1.4 Å", "on_the_relaxed_bare_face": "each element's outermost atom lies at a depth of 0.0 Å for S, 1.0 Å for Ag and 1.0 Å for P", "note": "The lattice lengths are the unstrained crystal's, and the bare levels the strained film's.", "hse06_gap_eV": 2.3, "r2scan_rvv10_gap_without_spin_orbit_coupling_eV": 1.55, "spin_orbit_coupling_included": true, "bare_ionisation_energy_eV": 6.17, "bare_electron_affinity_eV": 3.88}, "fit": "2 cells of Ag₃PS₄(010) on 6 of Ag₂BaS₂(0001), with [100] along [1-100], in 98.4 Å² and 248 atoms; the film is strained by +0.6% and −0.2% in the plane and +0.0% along its normal", "values": {"valence_offset_eV": 0.03, "conduction_offset_eV": 0.34, "work_of_separation_J_per_m2": 0.6, "shortest_distance_across_A": 2.49, "interface_dipole_eV": 0.6, "alignment": "between types I and II, as the two valence edges are nearly level"}, "standard_errors": {}, "definitions": {"valence_offset_eV": "The film's valence edge less the substrate's.", "conduction_offset_eV": "The film's conduction edge less the substrate's.", "work_of_separation_J_per_m2": "The energy to part the interface into two relaxed slabs, with the film still strained.", "shortest_distance_across_A": "The shortest distance between an atom of the substrate and one of the film.", "interface_dipole_eV": "How far joining raises the film's levels against the substrate's, from where a common vacuum level puts them."}, "search": ["the learned potential PET-MAD, with D3's dispersion, relaxed 32 placings, and has a work of separation of 0.60 J/m² for this one", "Ag₂BaS₂ ends, before relaxing and in one cell of its face, in Ag, S at 0.9 Å, Ba at 2.7 Å", "Ag₃PS₄ ends, before relaxing and in one cell of its face, in S₂, Ag₂ at 0.3 Å, PS at 1.0 Å, Ag at 1.4 Å"], "other_endings": [], "bonding": "shortest distance across 2.49 Å (Ag–S, the film's atom first); contacts within 1.17 times their covalent radii and 0.7 Å of both atoms' shortest: Ag–S 2.0 per nm² at 2.49–2.51 Å, S–Ag 5.1 per nm² at 2.56–2.69 Å, Ag–Ag 6.1 per nm² at 2.80–3.22 Å", "structure": {"cell_A": [[0.0, 7.539, 0.0], [-13.058, 0.0, 0.0], [0.0, 0.0, 69.12]], "symbols": "Ag S Ba S Ag Ag S Ba S Ag Ag S Ba S Ag Ag S Ba S Ag Ag S Ba S Ag Ag S Ba S Ag Ag S Ba S Ag Ag S Ba S Ag Ag S Ba S Ag Ag S Ba S Ag Ag S Ba S Ag Ag S Ba S Ag Ag S Ba S Ag Ag S Ba S Ag Ag S Ba S Ag Ag S Ba S Ag Ag S Ba S Ag Ag S Ba S Ag Ag S Ba S Ag Ag S Ba S Ag Ag S Ba S Ag Ag S Ba S Ag Ag S Ba S Ag Ag S Ba S Ag S S Ag Ag P S Ag S S Ag S P Ag Ag S S S S Ag Ag P S Ag S S Ag S P Ag Ag S S S S Ag Ag P S Ag S S Ag S P Ag Ag S S S S Ag Ag P S Ag S S Ag S P Ag Ag S S S S Ag Ag P S Ag S S Ag S P Ag Ag S S S S Ag Ag P S Ag S S Ag S P Ag Ag S S S S Ag Ag P S Ag S S Ag S P Ag Ag S S S S Ag Ag P S Ag S S Ag S P Ag Ag S S", "substrate_atoms": 120, "positions_from_the_learned_potential_A": [[-6.53, 1.26, 7.44], [-8.7, 2.51, 7.91], [-8.7, 0.0, 9.84], [-6.53, 1.26, 11.69], [-8.71, 2.51, 12.57], [-6.53, 1.26, 14.35], [-8.71, 2.51, 15.22], [-8.71, -0.0, 17.06], [-6.53, 1.26, 18.91], [-8.71, 2.51, 19.77], [-6.53, 1.26, 21.55], [-8.71, 2.51, 22.42], [-8.71, -0.0, 24.26], [-6.53, 1.26, 26.11], [-8.71, 2.51, 26.98], [-6.53, 1.26, 28.76], [-8.71, 2.49, 29.61], [-8.65, 0.01, 31.56], [-6.55, 1.27, 33.65], [-8.75, 2.58, 34.15], [-8.7, 5.02, 7.44], [-10.88, 6.28, 7.91], [-10.88, 3.77, 9.84], [-8.7, 5.02, 11.69], [-10.88, 6.28, 12.57], [-8.71, 5.03, 14.35], [-10.88, 6.28, 15.22], [-10.88, 3.77, 17.06], [-8.71, 5.03, 18.91], [-10.88, 6.28, 19.77], [-8.71, 5.03, 21.55], [-10.88, 6.28, 22.42], [-10.88, 3.77, 24.26], [-8.71, 5.03, 26.11], [-10.88, 6.28, 26.98], [-8.71, 5.03, 28.76], [-10.86, 6.29, 29.63], [-10.86, 3.77, 31.47], [-8.66, 5.01, 33.24], [-10.89, 6.27, 34.03], [-2.17, 1.26, 7.44], [-4.35, 2.51, 7.91], [-4.35, 0.0, 9.84], [-2.17, 1.26, 11.69], [-4.35, 2.51, 12.57], [-2.18, 1.26, 14.35], [-4.35, 2.51, 15.22], [-4.35, -0.0, 17.06], [-2.18, 1.26, 18.91], [-4.35, 2.51, 19.77], [-2.18, 1.26, 21.55], [-4.35, 2.51, 22.42], [-4.35, -0.0, 24.26], [-2.18, 1.26, 26.11], [-4.35, 2.51, 26.98], [-2.18, 1.26, 28.76], [-4.35, 2.5, 29.61], [-4.42, 0.04, 31.55], [-2.19, 1.29, 33.32], [-4.44, 2.58, 34.21], [-4.35, 5.02, 7.44], [-6.53, 6.28, 7.91], [-6.53, 3.77, 9.84], [-4.35, 5.02, 11.69], [-6.53, 6.28, 12.57], [-4.35, 5.03, 14.35], [-6.53, 6.28, 15.22], [-6.53, 3.77, 17.06], [-4.35, 5.03, 18.91], [-6.53, 6.28, 19.77], [-4.35, 5.03, 21.55], [-6.53, 6.28, 22.42], [-6.53, 3.77, 24.26], [-4.35, 5.03, 26.11], [-6.53, 6.28, 26.98], [-4.35, 5.03, 28.76], [-6.53, 6.28, 29.63], [-6.53, 3.73, 31.45], [-4.38, 5.02, 33.16], [-6.52, 5.39, 34.55], [-10.88, 1.26, 7.44], [-13.06, 2.51, 7.91], [-13.06, 0.0, 9.84], [-10.88, 1.26, 11.69], [0.0, 2.51, 12.57], [-10.88, 1.26, 14.35], [0.0, 2.51, 15.22], [0.0, 0.0, 17.06], [-10.88, 1.26, 18.91], [0.0, 2.51, 19.77], [-10.88, 1.26, 21.55], [0.0, 2.51, 22.42], [0.0, 0.0, 24.26], [-10.88, 1.26, 26.11], [0.0, 2.51, 26.98], [-10.88, 1.26, 28.76], [-13.05, 2.51, 29.62], [-0.01, 7.51, 31.45], [-10.86, 1.25, 33.28], [-13.02, 2.24, 33.98], [-13.06, 5.02, 7.44], [-2.17, 6.28, 7.91], [-2.17, 3.77, 9.84], [-13.06, 5.02, 11.69], [-2.18, 6.28, 12.57], [0.0, 5.03, 14.35], [-2.18, 6.28, 15.22], [-2.18, 3.77, 17.06], [0.0, 5.03, 18.91], [-2.18, 6.28, 19.77], [0.0, 5.03, 21.55], [-2.18, 6.28, 22.42], [-2.18, 3.77, 24.26], [0.0, 5.03, 26.11], [-2.18, 6.28, 26.98], [0.0, 5.03, 28.76], [-2.21, 6.29, 29.63], [-2.18, 3.77, 31.48], [-13.05, 5.02, 33.38], [-2.31, 6.35, 34.0], [-6.74, 7.22, 61.68], [-6.75, 3.02, 61.67], [-4.53, 6.88, 60.69], [-4.54, 3.35, 60.7], [-0.82, 1.35, 60.64], [-2.88, 1.35, 60.63], [-7.02, 5.13, 60.2], [-3.17, 5.12, 59.65], [-6.46, 1.35, 58.75], [-3.79, 1.35, 58.24], [-6.13, 5.12, 57.8], [-4.08, 5.12, 57.8], [-0.99, 7.29, 57.15], [-0.98, 2.95, 57.15], [-3.43, 6.78, 56.78], [-3.43, 3.45, 56.78], [-6.69, 7.22, 54.67], [-6.69, 3.01, 54.67], [-4.24, 6.78, 54.33], [-4.24, 3.46, 54.34], [-0.81, 1.35, 53.64], [-2.86, 1.35, 53.63], [-7.04, 5.12, 53.31], [-3.16, 5.12, 52.8], [-6.42, 1.35, 51.8], [-3.77, 1.35, 51.28], [-6.13, 5.12, 50.97], [-4.08, 5.12, 50.96], [-0.98, 7.23, 50.26], [-0.97, 3.01, 50.26], [-3.43, 6.78, 49.93], [-3.43, 3.45, 49.93], [-6.69, 7.22, 47.82], [-6.69, 3.01, 47.82], [-4.24, 6.78, 47.48], [-4.24, 3.46, 47.48], [-0.81, 1.35, 46.78], [-2.86, 1.35, 46.77], [-7.04, 5.12, 46.46], [-3.16, 5.12, 45.94], [-6.42, 1.35, 44.94], [-3.77, 1.35, 44.43], [-6.13, 5.12, 44.11], [-4.08, 5.12, 44.1], [-0.98, 7.23, 43.4], [-0.97, 3.01, 43.41], [-3.43, 6.78, 43.07], [-3.43, 3.45, 43.07], [-6.69, 7.22, 40.96], [-6.69, 3.01, 40.96], [-4.29, 6.72, 40.64], [-4.28, 3.42, 40.62], [-0.84, 1.36, 39.92], [-2.88, 1.31, 40.07], [-6.95, 5.09, 39.49], [-3.2, 5.09, 39.15], [-6.55, 1.23, 38.01], [-4.0, 1.42, 37.81], [-5.99, 5.38, 37.08], [-3.92, 5.15, 37.23], [-0.8, 6.79, 37.17], [-1.0, 4.3, 35.55], [-3.19, 6.88, 36.38], [-3.23, 3.41, 36.34], [-0.21, 7.22, 61.68], [-0.22, 3.02, 61.67], [-11.06, 6.88, 60.69], [-11.06, 3.35, 60.7], [-7.35, 1.35, 60.64], [-9.41, 1.35, 60.63], [-0.49, 5.13, 60.2], [-9.69, 5.12, 59.65], [-12.99, 1.35, 58.75], [-10.32, 1.35, 58.24], [-12.66, 5.12, 57.8], [-10.61, 5.12, 57.8], [-7.52, 7.29, 57.15], [-7.51, 2.95, 57.15], [-9.96, 6.78, 56.78], [-9.96, 3.45, 56.78], [-0.16, 7.22, 54.67], [-0.16, 3.01, 54.67], [-10.77, 6.78, 54.33], [-10.77, 3.46, 54.34], [-7.34, 1.35, 53.64], [-9.39, 1.35, 53.63], [-0.51, 5.12, 53.31], [-9.69, 5.12, 52.8], [-12.95, 1.35, 51.8], [-10.3, 1.35, 51.28], [-12.65, 5.12, 50.97], [-10.61, 5.12, 50.96], [-7.51, 7.23, 50.26], [-7.5, 3.01, 50.26], [-9.96, 6.78, 49.93], [-9.96, 3.45, 49.93], [-0.16, 7.22, 47.82], [-0.16, 3.01, 47.82], [-10.77, 6.78, 47.48], [-10.77, 3.46, 47.48], [-7.34, 1.35, 46.78], [-9.39, 1.35, 46.77], [-0.51, 5.12, 46.46], [-9.69, 5.12, 45.94], [-12.95, 1.35, 44.94], [-10.3, 1.35, 44.43], [-12.65, 5.12, 44.11], [-10.61, 5.12, 44.1], [-7.51, 7.23, 43.4], [-7.5, 3.01, 43.41], [-9.96, 6.78, 43.07], [-9.96, 3.45, 43.07], [-0.16, 7.22, 40.96], [-0.16, 3.01, 40.96], [-10.8, 6.81, 40.6], [-10.8, 3.53, 40.63], [-7.35, 1.34, 39.92], [-9.38, 1.39, 40.0], [-0.66, 5.13, 39.69], [-9.56, 5.16, 39.22], [-0.17, 1.5, 38.0], [-10.72, 1.26, 37.86], [-12.45, 4.8, 37.49], [-10.4, 5.07, 37.35], [-7.64, 0.25, 35.7], [-7.36, 3.31, 36.91], [-9.95, 6.82, 36.35], [-9.8, 3.31, 36.45]], "relaxed_positions_A": [[-6.53, 1.26, 7.44], [-8.7, 2.51, 7.91], [-8.7, 0.0, 9.84], [-6.53, 1.26, 11.69], [-8.71, 2.51, 12.57], [-6.53, 1.26, 14.35], [-8.71, 2.51, 15.22], [-8.71, 0.0, 17.06], [-6.53, 1.26, 18.91], [-8.71, 2.51, 19.77], [-6.53, 1.26, 21.55], [-8.71, 2.51, 22.42], [-8.71, 0.0, 24.26], [-6.53, 1.26, 26.11], [-8.71, 2.51, 26.98], [-6.53, 1.26, 28.76], [-8.7, 2.5, 29.62], [-8.65, 0.01, 31.53], [-6.54, 1.27, 33.66], [-8.69, 2.59, 34.12], [-8.7, 5.02, 7.44], [-10.88, 6.28, 7.91], [-10.88, 3.77, 9.84], [-8.7, 5.02, 11.69], [-10.88, 6.28, 12.57], [-8.71, 5.03, 14.35], [-10.88, 6.28, 15.22], [-10.88, 3.77, 17.06], [-8.71, 5.03, 18.91], [-10.88, 6.28, 19.77], [-8.71, 5.03, 21.55], [-10.88, 6.28, 22.42], [-10.88, 3.77, 24.26], [-8.71, 5.03, 26.11], [-10.88, 6.28, 26.98], [-8.71, 5.03, 28.76], [-10.86, 6.29, 29.63], [-10.86, 3.77, 31.46], [-8.65, 5.03, 33.26], [-10.91, 6.26, 34.03], [-2.17, 1.26, 7.44], [-4.35, 2.51, 7.91], [-4.35, 0.0, 9.84], [-2.17, 1.26, 11.69], [-4.35, 2.51, 12.57], [-2.18, 1.26, 14.35], [-4.35, 2.51, 15.22], [-4.35, 0.0, 17.06], [-2.18, 1.26, 18.91], [-4.35, 2.51, 19.77], [-2.18, 1.26, 21.55], [-4.35, 2.51, 22.42], [-4.35, 0.0, 24.26], [-2.18, 1.26, 26.11], [-4.35, 2.51, 26.98], [-2.18, 1.26, 28.76], [-4.34, 2.5, 29.62], [-4.4, 0.03, 31.53], [-2.18, 1.29, 33.36], [-4.43, 2.56, 34.17], [-4.35, 5.02, 7.44], [-6.53, 6.28, 7.91], [-6.53, 3.77, 9.84], [-4.35, 5.02, 11.69], [-6.53, 6.28, 12.57], [-4.35, 5.03, 14.35], [-6.53, 6.28, 15.22], [-6.53, 3.77, 17.06], [-4.35, 5.03, 18.91], [-6.53, 6.28, 19.77], [-4.35, 5.03, 21.55], [-6.53, 6.28, 22.42], [-6.53, 3.77, 24.26], [-4.35, 5.03, 26.11], [-6.53, 6.28, 26.98], [-4.35, 5.03, 28.76], [-6.52, 6.28, 29.63], [-6.52, 3.74, 31.43], [-4.36, 5.01, 33.18], [-6.48, 5.34, 34.54], [-10.88, 1.26, 7.44], [-13.06, 2.51, 7.91], [-13.06, 0.0, 9.84], [-10.88, 1.26, 11.69], [0.0, 2.51, 12.57], [-10.88, 1.26, 14.35], [0.0, 2.51, 15.22], [0.0, 0.0, 17.06], [-10.88, 1.26, 18.91], [0.0, 2.51, 19.77], [-10.88, 1.26, 21.55], [0.0, 2.51, 22.42], [0.0, 0.0, 24.26], [-10.88, 1.26, 26.11], [0.0, 2.51, 26.98], [-10.88, 1.26, 28.76], [-13.05, 2.51, 29.62], [0.0, 7.52, 31.44], [-10.83, 1.26, 33.31], [-13.0, 2.24, 33.96], [-13.06, 5.02, 7.44], [-2.17, 6.28, 7.91], [-2.17, 3.77, 9.84], [-13.06, 5.02, 11.69], [-2.18, 6.28, 12.57], [0.0, 5.03, 14.35], [-2.18, 6.28, 15.22], [-2.18, 3.77, 17.06], [0.0, 5.03, 18.91], [-2.18, 6.28, 19.77], [0.0, 5.03, 21.55], [-2.18, 6.28, 22.42], [-2.18, 3.77, 24.26], [0.0, 5.03, 26.11], [-2.18, 6.28, 26.98], [0.0, 5.03, 28.76], [-2.2, 6.29, 29.64], [-2.17, 3.76, 31.46], [-13.03, 5.02, 33.4], [-2.25, 6.35, 33.99], [-6.74, 7.23, 61.66], [-6.75, 3.03, 61.65], [-4.53, 6.89, 60.67], [-4.53, 3.36, 60.67], [-0.82, 1.36, 60.62], [-2.88, 1.35, 60.61], [-7.01, 5.14, 60.17], [-3.16, 5.12, 59.62], [-6.46, 1.36, 58.73], [-3.79, 1.35, 58.22], [-6.13, 5.13, 57.78], [-4.08, 5.12, 57.77], [-0.98, 7.3, 57.13], [-0.98, 2.95, 57.13], [-3.43, 6.79, 56.76], [-3.43, 3.46, 56.76], [-6.69, 7.23, 54.65], [-6.69, 3.02, 54.65], [-4.23, 6.79, 54.31], [-4.24, 3.47, 54.32], [-0.81, 1.35, 53.62], [-2.85, 1.36, 53.6], [-7.04, 5.13, 53.29], [-3.16, 5.13, 52.78], [-6.42, 1.36, 51.78], [-3.77, 1.36, 51.26], [-6.12, 5.13, 50.95], [-4.08, 5.12, 50.94], [-0.98, 7.24, 50.24], [-0.97, 3.01, 50.24], [-3.43, 6.79, 49.9], [-3.43, 3.46, 49.9], [-6.69, 7.23, 47.79], [-6.69, 3.02, 47.79], [-4.23, 6.79, 47.45], [-4.24, 3.47, 47.46], [-0.81, 1.35, 46.76], [-2.85, 1.36, 46.75], [-7.04, 5.13, 46.43], [-3.16, 5.13, 45.92], [-6.42, 1.36, 44.92], [-3.77, 1.36, 44.4], [-6.12, 5.13, 44.09], [-4.08, 5.12, 44.08], [-0.98, 7.24, 43.38], [-0.97, 3.01, 43.38], [-3.43, 6.79, 43.05], [-3.43, 3.46, 43.05], [-6.69, 7.23, 40.94], [-6.69, 3.02, 40.94], [-4.28, 6.79, 40.64], [-4.27, 3.38, 40.62], [-0.82, 1.36, 39.89], [-2.87, 1.32, 40.02], [-7.02, 5.11, 39.49], [-3.24, 5.1, 39.17], [-6.56, 1.23, 37.97], [-4.02, 1.38, 37.76], [-6.01, 5.36, 37.1], [-3.95, 5.14, 37.24], [-0.85, 6.81, 37.1], [-1.04, 4.28, 35.53], [-3.23, 6.87, 36.35], [-3.25, 3.41, 36.35], [-0.21, 7.23, 61.66], [-0.22, 3.03, 61.65], [-11.06, 6.89, 60.67], [-11.06, 3.36, 60.67], [-7.35, 1.36, 60.62], [-9.4, 1.35, 60.61], [-0.49, 5.14, 60.17], [-9.69, 5.12, 59.62], [-12.99, 1.36, 58.73], [-10.32, 1.35, 58.22], [-12.66, 5.13, 57.78], [-10.61, 5.12, 57.77], [-7.51, 7.3, 57.13], [-7.51, 2.95, 57.13], [-9.96, 6.79, 56.76], [-9.96, 3.46, 56.76], [-0.16, 7.23, 54.65], [-0.16, 3.02, 54.65], [-10.76, 6.79, 54.31], [-10.77, 3.47, 54.32], [-7.34, 1.35, 53.62], [-9.38, 1.36, 53.6], [-0.51, 5.13, 53.29], [-9.69, 5.13, 52.78], [-12.95, 1.36, 51.78], [-10.3, 1.36, 51.26], [-12.65, 5.13, 50.95], [-10.6, 5.12, 50.94], [-7.5, 7.24, 50.24], [-7.5, 3.01, 50.24], [-9.96, 6.79, 49.9], [-9.96, 3.46, 49.9], [-0.16, 7.23, 47.79], [-0.16, 3.02, 47.79], [-10.76, 6.79, 47.45], [-10.77, 3.47, 47.46], [-7.34, 1.35, 46.76], [-9.38, 1.36, 46.75], [-0.51, 5.13, 46.43], [-9.69, 5.13, 45.92], [-12.95, 1.36, 44.92], [-10.3, 1.36, 44.4], [-12.65, 5.13, 44.09], [-10.6, 5.12, 44.08], [-7.5, 7.24, 43.38], [-7.5, 3.01, 43.38], [-9.96, 6.79, 43.05], [-9.96, 3.46, 43.05], [-0.16, 7.23, 40.94], [-0.16, 3.02, 40.94], [-10.8, 6.86, 40.61], [-10.79, 3.47, 40.61], [-7.34, 1.35, 39.89], [-9.38, 1.38, 39.95], [-0.72, 5.14, 39.68], [-9.6, 5.17, 39.23], [-0.16, 1.5, 37.97], [-10.71, 1.3, 37.79], [-12.48, 4.82, 37.48], [-10.44, 5.09, 37.36], [-7.67, 0.21, 35.63], [-7.42, 3.31, 36.86], [-9.97, 6.83, 36.34], [-9.86, 3.35, 36.41]], "largest_force_eV_per_A": 0.02}, "notes_on_the_results": {"warnings": ["The joined cell has rearranged, moving an atom of Ag in Ag₃PS₄ by 1.6 Å, and another search could end elsewhere."]}, "run_times": ["structure search with the learned potential PET-MAD and D3 (248 atoms): 445 s on 16 vCPUs (AMD EPYC).", "r²SCAN+rVV10 potentials and edges of a bulk crystal in our DFT code, 2 runs (5 to 16 atoms): 6 to 18 s each on 16 vCPUs (AMD EPYC, Intel Xeon).", "HSE06 band edges of a bulk crystal in our DFT code, 2 runs (5 to 16 atoms): 7 to 8 s each on 16 vCPUs (AMD EPYC).", "r²SCAN+rVV10 relaxation of a slab in our DFT code, 3 runs (120 to 248 atoms): 49 to 1,591 s each on 16 vCPUs (AMD EPYC, Intel Xeon).", "r²SCAN+rVV10 single point of a slab in our DFT code (248 atoms): 562 s on 60 vCPUs (AMD EPYC).", "r²SCAN+rVV10 single point of a slab in our DFT code, 2 runs (120 to 128 atoms): 64 to 69 s each on 16 vCPUs (AMD EPYC)."]}